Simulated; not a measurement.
{"formula": "NaAu2F7", "space_group": "C2/c", "property": "orbital make-up of the electronic states", "method": {"name": "r²SCAN, with Löwdin's projections of the states", "program": "our DFT code", "known_error": "In our tests on 61 crystals, our DFT code and VASP agreed within 0.05 eV on a centre and 1 point on a share nine times in ten, but another choice of orbitals often changes a share by 10 to 60% of itself, and typically moves a centre by 0.1 eV, or by 0.3 for an early metal's d and 0.7 for a metal's p."}, "notes": ["Our DFT code projects the states on free atoms' orbitals, made orthogonal by Löwdin's method, and our own script averages over energy, so counts and shares are approximate.", "A shell's centre is the mean energy of the middle 80% of its filled states, over all its element's atoms, and its marks are the means around their 10% and 90% points. Its count includes its share of the bonds, so a formally empty shell has one too.", "What a shell has below the lowest energy that is counted, as in the 2s bands of N, O and F, is left out, so its count can be short.", "Energies are from the valence-band top, and states are counted down to −12 eV. A shell may have gaps between its marks, so its centre is a mean and needn't be a level. Weight in a distant band can pull a mark far out, and the centre too.", "The shares of the highest filled and the lowest empty state are means over any states that are degenerate with them. Those within 0.3 eV can differ, since a flatter band nearby can outweigh that state.", "The rest of the states lies in shells that aren't named, such as most elements' outer s, or in no orbital, as between the atoms. Most metals' empty p shells aren't projected on, so their neighbours' counts and shares take in part of that weight.", "These states are calculated without spin–orbit coupling, which would split Au 5d.", "The remaining notes are on the crystal's structure and ground state.", "In our tests on compounds of Rh, Ir, Pd, Pt or Au with oxygen or a halogen, the gap in r²SCAN was typically 30 to 50% narrower than HSE06's, which may itself be too wide.", "With spin–orbit coupling a gap in r²SCAN is usually too narrow, so it needn't be nearer the real one than the gap without."], "caution": "The crystal's structure or ground state is in some doubt; see the notes after the results.", "structure": {"cell": {"a": 9.884, "b": 8.882, "c": 7.543, "beta": 111.41}, "sites": [["Na", "4e", 0, 0.1905, 0.25], ["Au", "8f", 0.1865, 0.4389, 0.8799], ["F", "4e", 0, 0.6715, 0.25], ["F", "8f", 0.1329, -0.0356, -0.0095], ["F", "8f", 0.0848, 0.3973, 0.4424], ["F", "8f", 0.2074, 0.2255, 0.1761]], "relaxed_in": "r²SCAN", "starting_structure": "a guess, made by putting other elements into another crystal's structure, and relaxing or resizing it with learned potentials"}, "values": {"filled_shells": {"Au 5d": {"electrons_per_atom": 8.6, "centre_eV": -2.63, "lower_mark_eV": -5.7, "upper_mark_eV": -0.2}, "F 2p": {"electrons_per_atom": 5.6, "centre_eV": -2.61, "lower_mark_eV": -5.4, "upper_mark_eV": -0.4}}, "shares_within_0.3_eV_of_the_valence_band_top_percent": {"F 2p": 57, "Au 5d": 41, "the rest": 1}, "shares_within_0.3_eV_of_the_conduction_band_bottom_percent": {"Au 5d": 50, "F 2p": 44, "the rest": 6}, "shares_of_the_highest_filled_state_percent": {"F 2p": 59, "Au 5d": 40, "the rest": 2}, "shares_of_the_lowest_empty_state_percent": {"Au 5d": 51, "F 2p": 42, "the rest": 7}}, "ground_state": {"method": "r²SCAN", "program": "our DFT code", "energy_above_hull_meV_per_atom": 20, "magnetic_order": "none"}, "notes_on_the_results": {"notes": ["The remaining notes are on the crystal's structure and ground state.", "The crystal's relaxation moved far from the starting structure."]}, "run_times": {"this_property": ["Our DFT code, r²SCAN single point with density of states (20 atoms, 4×4×4 k-mesh, 648-point k-mesh for the density of states): 62 s on 16 vCPUs (Intel Xeon)."]}}